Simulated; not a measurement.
{"series": "Thermal ALD from Co(iPr-amd)2 and Si2H6", "what_changes": "the film or its face", "about": "These values are gathered from the members' own records, and the series may have further members that aren't given here. A pair of members is compared in the methods that have both. The methods disagree on it if two put it in opposite orders, each by more than any stated margin, and it's otherwise too close to tell if one is within that margin. Signs are counted likewise. A percentage is null where the mean size is within the margin. Agreement between methods doesn't show that they're right.", "quantities": [{"quantity": "the lowest temperature at which the precursor by itself goes on depositing its metal, or a carbide, nitride, oxide or phosphide of it, in K", "methods_and_checks": ["Our own mean-field simulations of thermal ALD on one face of the film, every 25 °C from 50 to 650 °C, with rate constants from plane-wave DFT: rev-vdW-DF2's structures and vibrations, and each functional's single points. Doses are 10 Pa of the precursor for 2 s and 100 Pa of each co-reactant for 10 s. optB88-vdW is close kin to rev-vdW-DF2, and RPBE has no dispersion, which can give a molecule a false barrier to landing. The model has only the film's own surface and buries free carbon only where a quantity says so, so it can miss the decomposition that ends a real window. It assumes that by-products never return, so that an uphill cycle can run, that a dose of Si or B limits itself, and that just one layer of a compound film can react in a cycle, and mixes freely. It also assumes that H and a co-reactant's own species don't crowd the precursor's, though in DFT's layers they do. Many windows rest on that, so a note gives rev-vdW-DF2's value with shared crowding where it differs. Each cycle has its own list of steps, whose choice can change a carbon-bearing precursor's growth hundreds of times, and decide whether there is any. A full layer can jam, since a step's products need their whole size in it, which can give a false lack of growth. Growth can be very sensitive to those sizes: making one residue 7% smaller cut one cycle's a hundredfold, and giving fragments that differ only in H their own sizes, in place of one, moved some onsets by over 200 K, in several functionals alike. Growth counts as the film's where it's near its composition, the precursor doesn't go on depositing with its residues, and no one foreign solid stays favoured, with over one atom a nm² of its foreign elements on the face, through all the doses (in unlimited growth, the precursor's) of the last cycle, or of most of the last ones where they swing. One usually is after some dose, so a real film may be impure. Growth doesn't count as self-limited where a longer dose of the precursor, or of a co-reactant with Al or Zn, was found to raise the deposit steeply, to several layers. All four functionals put every checked deposition from a halide, a carbonyl or RuO4 too far uphill, by about half of its enthalpy's mean size, so a lack of growth, or etching, may be false even where they agree. This model missed our pass mark against published processes (70% of each outcome right, and temperatures within 50 K, better than guessing their median and 75% in order). So did an earlier version, whose cases guided its changes. It ran at its own doses, on flat faces, and is fitted to no case, but wasn't built blind to any. Growth counted, self-limited or not, at any temperature that the paper tried, unless one foreign solid stayed favoured. The figures are rev-vdW-DF2's. Its new cases are too few for a pass. Of 6 processes that grew the metal, it grew it in 3, but all of those are just old cases with one more dose. In 6 that grew an oxide or a nitride, it grew no metal, but nothing else either. For 7 precursors, its temperatures of decomposition were a mean 219 K from the published ones (42% of the absolute temperature; +162 K with its sign), or 120 K (23%; +40 K) if their carbon can become graphite, against 85 K for guessing their median. Many of the published ones are only upper bounds, and one is disputed. On the old cases, which are no test of the changes, it grew the metal in 19 of the 24 that did (RPBE in 4, and rev-vdW-DF2 in 2 if every adsorbate crowds every other), and wrongly in 3 of the 11 that didn't. It was off by 78 K (16%; +58 K) in 18 lowest reported temperatures of growth, against 47 K for guessing, and by 267 K (50%; +255 K) in 8 of decomposition, or 126 K (24%; +37 K) with graphite, against 86 K. Temperatures outside 50 to 650 °C count as those ends, and without graphite 9 of the 15 precursors didn't decompose below 650 °C. Most of the processes that grew the metal burn the ligands of Ru, Rh or Ir, and none confirms the model's growth from a chloride, or of a silicide or an aluminide. The model also missed our pass mark on published processes for Co, Cu, Ni, Pt, W and four nitrides, with no silicide or aluminide among them. They were listed beforehand, but the model was then changed after runs on closely related cycles, and a few weren't calculated. In rev-vdW-DF2 it grew the metal in 13 of 15 that did (7 if every adsorbate crowds every other, and 4 in RPBE), though two of those were only a Cu precursor's own decomposition. The count stayed at 13 until more of nitrogen's steps were added, which made it 14, but that came after these results had been seen, so the gain is no test. It grew the metal in just 2 of 12 more that had been set aside as poorer tests. It grew a conducting nitride in 2 of 10 that did, and only from 450 °C. Of 28 that gave an oxide, another nitride or nothing, it wrongly grew the conductor in 11 (4 with that crowding), and nothing in 14. With O₂ or O₃ as the only co-reactant, all 12 processes of Co, Cu, Ni and W really gave oxides, but it gave the metal in 7. It was off by a mean 122 K (23% of the absolute temperature; +89 K with its sign) in 11 lowest reported temperatures of growth, most of all on the nitrides, against 79 K for guessing their median. In 11 temperatures of decomposition, many only bounds and none on Cu or Ni, it was off by 264 K (51%; +264 K), or 135 K (26%; +84 K) with graphite, against 66 K. Those figures count as 650 °C the 2 that didn't grow below that, and the 7 that didn't decompose (1 with graphite)."], "members": [{"member": "Co(0001)", "note": "No temperature can be given in rev-vdW-DF2, r²SCAN+rVV10, optB88-vdW and RPBE. As the precursor lands, a ligand already lets go of much of its hold on the metal, so its binding includes that, and its first barriers aren't those of the whole molecule. Whether a search finds such a form is partly chance, and can make similar precursors' binding differ by over 2 eV. The precursor's carbon has no sink in the model's main runs, so any that stays shuts the face, and limits the growth by assumption. A lack of deposition by the precursor alone, or a window's upper end, is therefore no sign that it's stable. In the other limit, if its carbon can also become graphite with no barrier, which may be too easy, the precursor alone first goes on depositing at 375 °C in rev-vdW-DF2. Only bare C atoms and chains become graphite, so any other fragments can jam the face, and delay that by over 100 K. Each functional takes free Co(iPr-amd)2 at its own lowest spin, with 1 unpaired electron in rev-vdW-DF2, but 3 in r²SCAN+rVV10 and 3 in RPBE. On the face they all began from rev-vdW-DF2's spin, so one that favours another may bind it too weakly, by up to several tenths of an eV. Near or below the simulated amounts of C*, DFT's layers rebuild the face or react, so their saturation is unsure, and a real face may go on reacting."}, {"member": "CoSi(100)", "note": "No temperature can be given in r²SCAN+rVV10 and RPBE. Any metal from the precursor by itself grows at this compound face's rates, though it would soon cover the face, so such growth may be false. As the precursor lands, a ligand already lets go of much of its hold on the metal, so its binding includes that, and its first barriers aren't those of the whole molecule. Whether a search finds such a form is partly chance, and can make similar precursors' binding differ by over 2 eV. The precursor's carbon has no sink in the model's main runs, so any that stays shuts the face, and limits the growth by assumption. A lack of deposition by the precursor alone, or a window's upper end, is therefore no sign that it's stable. In the other limit, if its carbon can also become graphite with no barrier, which may be too easy, the precursor alone first goes on depositing at 100 °C in rev-vdW-DF2. Only bare C atoms and chains become graphite, so any other fragments can jam the face, and delay that by over 100 K. Each functional takes free Co(iPr-amd)2 at its own lowest spin, with 1 unpaired electron in rev-vdW-DF2, but 3 in r²SCAN+rVV10 and 3 in RPBE. On the face they all began from rev-vdW-DF2's spin, so one that favours another may bind it too weakly, by up to several tenths of an eV.", "rev-vdW-DF2": 373.0}, {"member": "CoSi₂(110)", "note": "No temperature can be given in rev-vdW-DF2, r²SCAN+rVV10, optB88-vdW and RPBE. As the precursor lands, a ligand already lets go of much of its hold on the metal, so its binding includes that, and its first barriers aren't those of the whole molecule. Whether a search finds such a form is partly chance, and can make similar precursors' binding differ by over 2 eV. The precursor's carbon has no sink in the model's main runs, so any that stays shuts the face, and limits the growth by assumption. A lack of deposition by the precursor alone, or a window's upper end, is therefore no sign that it's stable. In the other limit, if its carbon can also become graphite with no barrier, which may be too easy, the precursor alone first goes on depositing at 375 °C in rev-vdW-DF2. Only bare C atoms and chains become graphite, so any other fragments can jam the face, and delay that by over 100 K. Each functional takes free Co(iPr-amd)2 at its own lowest spin, with 1 unpaired electron in rev-vdW-DF2, but 3 in r²SCAN+rVV10 and 3 in RPBE. On the face they all began from rev-vdW-DF2's spin, so one that favours another may bind it too weakly, by up to several tenths of an eV."}, {"member": "CoSi₂(111)", "note": "No temperature can be given in RPBE. Any metal from the precursor by itself grows at this compound face's rates, though it would soon cover the face, so such growth may be false. As the precursor lands, a ligand already lets go of much of its hold on the metal, so its binding includes that, and its first barriers aren't those of the whole molecule. Whether a search finds such a form is partly chance, and can make similar precursors' binding differ by over 2 eV. The precursor's carbon has no sink in the model's main runs, so any that stays shuts the face, and limits the growth by assumption. A lack of deposition by the precursor alone, or a window's upper end, is therefore no sign that it's stable. In the other limit, if its carbon can also become graphite with no barrier, which may be too easy, the precursor alone first goes on depositing at 250 °C in rev-vdW-DF2. Only bare C atoms and chains become graphite, so any other fragments can jam the face, and delay that by over 100 K. Each functional takes free Co(iPr-amd)2 at its own lowest spin, with 1 unpaired electron in rev-vdW-DF2, but 3 in r²SCAN+rVV10 and 3 in RPBE. On the face they all began from rev-vdW-DF2's spin, so one that favours another may bind it too weakly, by up to several tenths of an eV. Near or below the simulated amounts of N*, DFT's layers rebuild the face or react, so their saturation is unsure, and a real face may go on reacting.", "rev-vdW-DF2": 523.0, "optB88-vdW": 548.0}]}, {"quantity": "the lowest temperature at which one dose of the precursor by itself leaves a C atom a nm² in broken ligands, in K", "methods_and_checks": ["Our own mean-field simulations of thermal ALD on one face of the film, every 25 °C from 50 to 650 °C, with rate constants from plane-wave DFT: rev-vdW-DF2's structures and vibrations, and each functional's single points. Doses are 10 Pa of the precursor for 2 s and 100 Pa of each co-reactant for 10 s. optB88-vdW is close kin to rev-vdW-DF2, and RPBE has no dispersion, which can give a molecule a false barrier to landing. The model has only the film's own surface and buries free carbon only where a quantity says so, so it can miss the decomposition that ends a real window. It assumes that by-products never return, so that an uphill cycle can run, that a dose of Si or B limits itself, and that just one layer of a compound film can react in a cycle, and mixes freely. It also assumes that H and a co-reactant's own species don't crowd the precursor's, though in DFT's layers they do. Many windows rest on that, so a note gives rev-vdW-DF2's value with shared crowding where it differs. Each cycle has its own list of steps, whose choice can change a carbon-bearing precursor's growth hundreds of times, and decide whether there is any. A full layer can jam, since a step's products need their whole size in it, which can give a false lack of growth. Growth can be very sensitive to those sizes: making one residue 7% smaller cut one cycle's a hundredfold, and giving fragments that differ only in H their own sizes, in place of one, moved some onsets by over 200 K, in several functionals alike. Growth counts as the film's where it's near its composition, the precursor doesn't go on depositing with its residues, and no one foreign solid stays favoured, with over one atom a nm² of its foreign elements on the face, through all the doses (in unlimited growth, the precursor's) of the last cycle, or of most of the last ones where they swing. One usually is after some dose, so a real film may be impure. Growth doesn't count as self-limited where a longer dose of the precursor, or of a co-reactant with Al or Zn, was found to raise the deposit steeply, to several layers. All four functionals put every checked deposition from a halide, a carbonyl or RuO4 too far uphill, by about half of its enthalpy's mean size, so a lack of growth, or etching, may be false even where they agree. This model missed our pass mark against published processes (70% of each outcome right, and temperatures within 50 K, better than guessing their median and 75% in order). So did an earlier version, whose cases guided its changes. It ran at its own doses, on flat faces, and is fitted to no case, but wasn't built blind to any. Growth counted, self-limited or not, at any temperature that the paper tried, unless one foreign solid stayed favoured. The figures are rev-vdW-DF2's. Its new cases are too few for a pass. Of 6 processes that grew the metal, it grew it in 3, but all of those are just old cases with one more dose. In 6 that grew an oxide or a nitride, it grew no metal, but nothing else either. For 7 precursors, its temperatures of decomposition were a mean 219 K from the published ones (42% of the absolute temperature; +162 K with its sign), or 120 K (23%; +40 K) if their carbon can become graphite, against 85 K for guessing their median. Many of the published ones are only upper bounds, and one is disputed. On the old cases, which are no test of the changes, it grew the metal in 19 of the 24 that did (RPBE in 4, and rev-vdW-DF2 in 2 if every adsorbate crowds every other), and wrongly in 3 of the 11 that didn't. It was off by 78 K (16%; +58 K) in 18 lowest reported temperatures of growth, against 47 K for guessing, and by 267 K (50%; +255 K) in 8 of decomposition, or 126 K (24%; +37 K) with graphite, against 86 K. Temperatures outside 50 to 650 °C count as those ends, and without graphite 9 of the 15 precursors didn't decompose below 650 °C. Most of the processes that grew the metal burn the ligands of Ru, Rh or Ir, and none confirms the model's growth from a chloride, or of a silicide or an aluminide. The model also missed our pass mark on published processes for Co, Cu, Ni, Pt, W and four nitrides, with no silicide or aluminide among them. They were listed beforehand, but the model was then changed after runs on closely related cycles, and a few weren't calculated. In rev-vdW-DF2 it grew the metal in 13 of 15 that did (7 if every adsorbate crowds every other, and 4 in RPBE), though two of those were only a Cu precursor's own decomposition. The count stayed at 13 until more of nitrogen's steps were added, which made it 14, but that came after these results had been seen, so the gain is no test. It grew the metal in just 2 of 12 more that had been set aside as poorer tests. It grew a conducting nitride in 2 of 10 that did, and only from 450 °C. Of 28 that gave an oxide, another nitride or nothing, it wrongly grew the conductor in 11 (4 with that crowding), and nothing in 14. With O₂ or O₃ as the only co-reactant, all 12 processes of Co, Cu, Ni and W really gave oxides, but it gave the metal in 7. It was off by a mean 122 K (23% of the absolute temperature; +89 K with its sign) in 11 lowest reported temperatures of growth, most of all on the nitrides, against 79 K for guessing their median. In 11 temperatures of decomposition, many only bounds and none on Cu or Ni, it was off by 264 K (51%; +264 K), or 135 K (26%; +84 K) with graphite, against 66 K. Those figures count as 650 °C the 2 that didn't grow below that, and the 7 that didn't decompose (1 with graphite)."], "members": [{"member": "Co(0001)", "note": "None up to 923 K in RPBE. Perhaps lower in rev-vdW-DF2, r²SCAN+rVV10 and optB88-vdW. As the precursor lands, a ligand already lets go of much of its hold on the metal, so its binding includes that, and its first barriers aren't those of the whole molecule. Whether a search finds such a form is partly chance, and can make similar precursors' binding differ by over 2 eV. The precursor's carbon has no sink in the model's main runs, so any that stays shuts the face, and limits the growth by assumption. A lack of deposition by the precursor alone, or a window's upper end, is therefore no sign that it's stable. In the other limit, if its carbon can also become graphite with no barrier, which may be too easy, the precursor alone first goes on depositing at 375 °C in rev-vdW-DF2. Only bare C atoms and chains become graphite, so any other fragments can jam the face, and delay that by over 100 K. Each functional takes free Co(iPr-amd)2 at its own lowest spin, with 1 unpaired electron in rev-vdW-DF2, but 3 in r²SCAN+rVV10 and 3 in RPBE. On the face they all began from rev-vdW-DF2's spin, so one that favours another may bind it too weakly, by up to several tenths of an eV. Near or below the simulated amounts of C*, DFT's layers rebuild the face or react, so their saturation is unsure, and a real face may go on reacting.", "rev-vdW-DF2": 323.0, "r²SCAN+rVV10": 323.0, "optB88-vdW": 323.0}, {"member": "CoSi(100)", "note": "None up to 923 K in RPBE. Perhaps lower in rev-vdW-DF2, r²SCAN+rVV10 and optB88-vdW. Any metal from the precursor by itself grows at this compound face's rates, though it would soon cover the face, so such growth may be false. As the precursor lands, a ligand already lets go of much of its hold on the metal, so its binding includes that, and its first barriers aren't those of the whole molecule. Whether a search finds such a form is partly chance, and can make similar precursors' binding differ by over 2 eV. The precursor's carbon has no sink in the model's main runs, so any that stays shuts the face, and limits the growth by assumption. A lack of deposition by the precursor alone, or a window's upper end, is therefore no sign that it's stable. In the other limit, if its carbon can also become graphite with no barrier, which may be too easy, the precursor alone first goes on depositing at 100 °C in rev-vdW-DF2. Only bare C atoms and chains become graphite, so any other fragments can jam the face, and delay that by over 100 K. Each functional takes free Co(iPr-amd)2 at its own lowest spin, with 1 unpaired electron in rev-vdW-DF2, but 3 in r²SCAN+rVV10 and 3 in RPBE. On the face they all began from rev-vdW-DF2's spin, so one that favours another may bind it too weakly, by up to several tenths of an eV.", "rev-vdW-DF2": 323.0, "r²SCAN+rVV10": 323.0, "optB88-vdW": 323.0}, {"member": "CoSi₂(110)", "note": "None up to 923 K in RPBE. Perhaps lower in rev-vdW-DF2, r²SCAN+rVV10 and optB88-vdW. As the precursor lands, a ligand already lets go of much of its hold on the metal, so its binding includes that, and its first barriers aren't those of the whole molecule. Whether a search finds such a form is partly chance, and can make similar precursors' binding differ by over 2 eV. The precursor's carbon has no sink in the model's main runs, so any that stays shuts the face, and limits the growth by assumption. A lack of deposition by the precursor alone, or a window's upper end, is therefore no sign that it's stable. In the other limit, if its carbon can also become graphite with no barrier, which may be too easy, the precursor alone first goes on depositing at 375 °C in rev-vdW-DF2. Only bare C atoms and chains become graphite, so any other fragments can jam the face, and delay that by over 100 K. Each functional takes free Co(iPr-amd)2 at its own lowest spin, with 1 unpaired electron in rev-vdW-DF2, but 3 in r²SCAN+rVV10 and 3 in RPBE. On the face they all began from rev-vdW-DF2's spin, so one that favours another may bind it too weakly, by up to several tenths of an eV.", "rev-vdW-DF2": 323.0, "r²SCAN+rVV10": 323.0, "optB88-vdW": 323.0}, {"member": "CoSi₂(111)", "note": "None up to 923 K in RPBE. Perhaps lower in rev-vdW-DF2, r²SCAN+rVV10 and optB88-vdW. Any metal from the precursor by itself grows at this compound face's rates, though it would soon cover the face, so such growth may be false. As the precursor lands, a ligand already lets go of much of its hold on the metal, so its binding includes that, and its first barriers aren't those of the whole molecule. Whether a search finds such a form is partly chance, and can make similar precursors' binding differ by over 2 eV. The precursor's carbon has no sink in the model's main runs, so any that stays shuts the face, and limits the growth by assumption. A lack of deposition by the precursor alone, or a window's upper end, is therefore no sign that it's stable. In the other limit, if its carbon can also become graphite with no barrier, which may be too easy, the precursor alone first goes on depositing at 250 °C in rev-vdW-DF2. Only bare C atoms and chains become graphite, so any other fragments can jam the face, and delay that by over 100 K. Each functional takes free Co(iPr-amd)2 at its own lowest spin, with 1 unpaired electron in rev-vdW-DF2, but 3 in r²SCAN+rVV10 and 3 in RPBE. On the face they all began from rev-vdW-DF2's spin, so one that favours another may bind it too weakly, by up to several tenths of an eV. Near or below the simulated amounts of N*, DFT's layers rebuild the face or react, so their saturation is unsure, and a real face may go on reacting.", "rev-vdW-DF2": 323.0, "r²SCAN+rVV10": 323.0, "optB88-vdW": 323.0}], "agreement": {"margin": 25.0, "all methods": {"on_each_member's_sign": {"agree": 4, "disagree": 0}, "on_each_pair's_order": {"agree": 0, "disagree": 0, "too_close_to_tell": 6}}, "r²SCAN+rVV10 against rev-vdW-DF2": {"on_each_member's_sign": {"agree": 4, "disagree": 0}, "on_each_pair's_order": {"agree": 0, "disagree": 0, "too_close_to_tell": 6}, "mean_difference": 0.0, "mean_absolute_difference_as_percent_of_the_mean_size": 0.0, "mean_absolute_difference_in_changes_between_members_as_percent_of_their_mean_size": null}, "optB88-vdW against rev-vdW-DF2": {"on_each_member's_sign": {"agree": 4, "disagree": 0}, "on_each_pair's_order": {"agree": 0, "disagree": 0, "too_close_to_tell": 6}, "mean_difference": 0.0, "mean_absolute_difference_as_percent_of_the_mean_size": 0.0, "mean_absolute_difference_in_changes_between_members_as_percent_of_their_mean_size": null}}}, {"quantity": "the lowest temperature at which the precursor by itself goes on depositing if its carbon can also become graphite with no barrier, in K", "methods_and_checks": ["Our own mean-field simulations of thermal ALD on one face of the film, every 25 °C from 50 to 650 °C, with rate constants from plane-wave DFT: rev-vdW-DF2's structures and vibrations, and each functional's single points. Doses are 10 Pa of the precursor for 2 s and 100 Pa of each co-reactant for 10 s. optB88-vdW is close kin to rev-vdW-DF2, and RPBE has no dispersion, which can give a molecule a false barrier to landing. The model has only the film's own surface and buries free carbon only where a quantity says so, so it can miss the decomposition that ends a real window. It assumes that by-products never return, so that an uphill cycle can run, that a dose of Si or B limits itself, and that just one layer of a compound film can react in a cycle, and mixes freely. It also assumes that H and a co-reactant's own species don't crowd the precursor's, though in DFT's layers they do. Many windows rest on that, so a note gives rev-vdW-DF2's value with shared crowding where it differs. Each cycle has its own list of steps, whose choice can change a carbon-bearing precursor's growth hundreds of times, and decide whether there is any. A full layer can jam, since a step's products need their whole size in it, which can give a false lack of growth. Growth can be very sensitive to those sizes: making one residue 7% smaller cut one cycle's a hundredfold, and giving fragments that differ only in H their own sizes, in place of one, moved some onsets by over 200 K, in several functionals alike. Growth counts as the film's where it's near its composition, the precursor doesn't go on depositing with its residues, and no one foreign solid stays favoured, with over one atom a nm² of its foreign elements on the face, through all the doses (in unlimited growth, the precursor's) of the last cycle, or of most of the last ones where they swing. One usually is after some dose, so a real film may be impure. Growth doesn't count as self-limited where a longer dose of the precursor, or of a co-reactant with Al or Zn, was found to raise the deposit steeply, to several layers. All four functionals put every checked deposition from a halide, a carbonyl or RuO4 too far uphill, by about half of its enthalpy's mean size, so a lack of growth, or etching, may be false even where they agree. This model missed our pass mark against published processes (70% of each outcome right, and temperatures within 50 K, better than guessing their median and 75% in order). So did an earlier version, whose cases guided its changes. It ran at its own doses, on flat faces, and is fitted to no case, but wasn't built blind to any. Growth counted, self-limited or not, at any temperature that the paper tried, unless one foreign solid stayed favoured. The figures are rev-vdW-DF2's. Its new cases are too few for a pass. Of 6 processes that grew the metal, it grew it in 3, but all of those are just old cases with one more dose. In 6 that grew an oxide or a nitride, it grew no metal, but nothing else either. For 7 precursors, its temperatures of decomposition were a mean 219 K from the published ones (42% of the absolute temperature; +162 K with its sign), or 120 K (23%; +40 K) if their carbon can become graphite, against 85 K for guessing their median. Many of the published ones are only upper bounds, and one is disputed. On the old cases, which are no test of the changes, it grew the metal in 19 of the 24 that did (RPBE in 4, and rev-vdW-DF2 in 2 if every adsorbate crowds every other), and wrongly in 3 of the 11 that didn't. It was off by 78 K (16%; +58 K) in 18 lowest reported temperatures of growth, against 47 K for guessing, and by 267 K (50%; +255 K) in 8 of decomposition, or 126 K (24%; +37 K) with graphite, against 86 K. Temperatures outside 50 to 650 °C count as those ends, and without graphite 9 of the 15 precursors didn't decompose below 650 °C. Most of the processes that grew the metal burn the ligands of Ru, Rh or Ir, and none confirms the model's growth from a chloride, or of a silicide or an aluminide. The model also missed our pass mark on published processes for Co, Cu, Ni, Pt, W and four nitrides, with no silicide or aluminide among them. They were listed beforehand, but the model was then changed after runs on closely related cycles, and a few weren't calculated. In rev-vdW-DF2 it grew the metal in 13 of 15 that did (7 if every adsorbate crowds every other, and 4 in RPBE), though two of those were only a Cu precursor's own decomposition. The count stayed at 13 until more of nitrogen's steps were added, which made it 14, but that came after these results had been seen, so the gain is no test. It grew the metal in just 2 of 12 more that had been set aside as poorer tests. It grew a conducting nitride in 2 of 10 that did, and only from 450 °C. Of 28 that gave an oxide, another nitride or nothing, it wrongly grew the conductor in 11 (4 with that crowding), and nothing in 14. With O₂ or O₃ as the only co-reactant, all 12 processes of Co, Cu, Ni and W really gave oxides, but it gave the metal in 7. It was off by a mean 122 K (23% of the absolute temperature; +89 K with its sign) in 11 lowest reported temperatures of growth, most of all on the nitrides, against 79 K for guessing their median. In 11 temperatures of decomposition, many only bounds and none on Cu or Ni, it was off by 264 K (51%; +264 K), or 135 K (26%; +84 K) with graphite, against 66 K. Those figures count as 650 °C the 2 that didn't grow below that, and the 7 that didn't decompose (1 with graphite)."], "members": [{"member": "Co(0001)", "note": "No temperature can be given in RPBE. As the precursor lands, a ligand already lets go of much of its hold on the metal, so its binding includes that, and its first barriers aren't those of the whole molecule. Whether a search finds such a form is partly chance, and can make similar precursors' binding differ by over 2 eV. The precursor's carbon has no sink in the model's main runs, so any that stays shuts the face, and limits the growth by assumption. A lack of deposition by the precursor alone, or a window's upper end, is therefore no sign that it's stable. In the other limit, if its carbon can also become graphite with no barrier, which may be too easy, the precursor alone first goes on depositing at 375 °C in rev-vdW-DF2. Only bare C atoms and chains become graphite, so any other fragments can jam the face, and delay that by over 100 K. Each functional takes free Co(iPr-amd)2 at its own lowest spin, with 1 unpaired electron in rev-vdW-DF2, but 3 in r²SCAN+rVV10 and 3 in RPBE. On the face they all began from rev-vdW-DF2's spin, so one that favours another may bind it too weakly, by up to several tenths of an eV. Near or below the simulated amounts of C*, DFT's layers rebuild the face or react, so their saturation is unsure, and a real face may go on reacting.", "rev-vdW-DF2": 648.0, "r²SCAN+rVV10": 473.0, "optB88-vdW": 648.0}, {"member": "CoSi(100)", "note": "No temperature can be given in RPBE. Any metal from the precursor by itself grows at this compound face's rates, though it would soon cover the face, so such growth may be false. As the precursor lands, a ligand already lets go of much of its hold on the metal, so its binding includes that, and its first barriers aren't those of the whole molecule. Whether a search finds such a form is partly chance, and can make similar precursors' binding differ by over 2 eV. The precursor's carbon has no sink in the model's main runs, so any that stays shuts the face, and limits the growth by assumption. A lack of deposition by the precursor alone, or a window's upper end, is therefore no sign that it's stable. In the other limit, if its carbon can also become graphite with no barrier, which may be too easy, the precursor alone first goes on depositing at 100 °C in rev-vdW-DF2. Only bare C atoms and chains become graphite, so any other fragments can jam the face, and delay that by over 100 K. Each functional takes free Co(iPr-amd)2 at its own lowest spin, with 1 unpaired electron in rev-vdW-DF2, but 3 in r²SCAN+rVV10 and 3 in RPBE. On the face they all began from rev-vdW-DF2's spin, so one that favours another may bind it too weakly, by up to several tenths of an eV.", "rev-vdW-DF2": 373.0}, {"member": "CoSi₂(110)", "note": "No temperature can be given in RPBE. With shared crowding, none. As the precursor lands, a ligand already lets go of much of its hold on the metal, so its binding includes that, and its first barriers aren't those of the whole molecule. Whether a search finds such a form is partly chance, and can make similar precursors' binding differ by over 2 eV. The precursor's carbon has no sink in the model's main runs, so any that stays shuts the face, and limits the growth by assumption. A lack of deposition by the precursor alone, or a window's upper end, is therefore no sign that it's stable. In the other limit, if its carbon can also become graphite with no barrier, which may be too easy, the precursor alone first goes on depositing at 375 °C in rev-vdW-DF2. Only bare C atoms and chains become graphite, so any other fragments can jam the face, and delay that by over 100 K. Each functional takes free Co(iPr-amd)2 at its own lowest spin, with 1 unpaired electron in rev-vdW-DF2, but 3 in r²SCAN+rVV10 and 3 in RPBE. On the face they all began from rev-vdW-DF2's spin, so one that favours another may bind it too weakly, by up to several tenths of an eV.", "rev-vdW-DF2": 648.0, "r²SCAN+rVV10": 698.0}, {"member": "CoSi₂(111)", "note": "No temperature can be given in RPBE. Any metal from the precursor by itself grows at this compound face's rates, though it would soon cover the face, so such growth may be false. As the precursor lands, a ligand already lets go of much of its hold on the metal, so its binding includes that, and its first barriers aren't those of the whole molecule. Whether a search finds such a form is partly chance, and can make similar precursors' binding differ by over 2 eV. The precursor's carbon has no sink in the model's main runs, so any that stays shuts the face, and limits the growth by assumption. A lack of deposition by the precursor alone, or a window's upper end, is therefore no sign that it's stable. In the other limit, if its carbon can also become graphite with no barrier, which may be too easy, the precursor alone first goes on depositing at 250 °C in rev-vdW-DF2. Only bare C atoms and chains become graphite, so any other fragments can jam the face, and delay that by over 100 K. Each functional takes free Co(iPr-amd)2 at its own lowest spin, with 1 unpaired electron in rev-vdW-DF2, but 3 in r²SCAN+rVV10 and 3 in RPBE. On the face they all began from rev-vdW-DF2's spin, so one that favours another may bind it too weakly, by up to several tenths of an eV. Near or below the simulated amounts of N*, DFT's layers rebuild the face or react, so their saturation is unsure, and a real face may go on reacting.", "rev-vdW-DF2": 523.0, "optB88-vdW": 548.0}]}, {"quantity": "the width of the film's window of self-limited growth up to 400 °C, in K (25 for each temperature in it)", "methods_and_checks": ["Our own mean-field simulations of thermal ALD on one face of the film, every 25 °C from 50 to 650 °C, with rate constants from plane-wave DFT: rev-vdW-DF2's structures and vibrations, and each functional's single points. Doses are 10 Pa of the precursor for 2 s and 100 Pa of each co-reactant for 10 s. optB88-vdW is close kin to rev-vdW-DF2, and RPBE has no dispersion, which can give a molecule a false barrier to landing. The model has only the film's own surface and buries free carbon only where a quantity says so, so it can miss the decomposition that ends a real window. It assumes that by-products never return, so that an uphill cycle can run, that a dose of Si or B limits itself, and that just one layer of a compound film can react in a cycle, and mixes freely. It also assumes that H and a co-reactant's own species don't crowd the precursor's, though in DFT's layers they do. Many windows rest on that, so a note gives rev-vdW-DF2's value with shared crowding where it differs. Each cycle has its own list of steps, whose choice can change a carbon-bearing precursor's growth hundreds of times, and decide whether there is any. A full layer can jam, since a step's products need their whole size in it, which can give a false lack of growth. Growth can be very sensitive to those sizes: making one residue 7% smaller cut one cycle's a hundredfold, and giving fragments that differ only in H their own sizes, in place of one, moved some onsets by over 200 K, in several functionals alike. Growth counts as the film's where it's near its composition, the precursor doesn't go on depositing with its residues, and no one foreign solid stays favoured, with over one atom a nm² of its foreign elements on the face, through all the doses (in unlimited growth, the precursor's) of the last cycle, or of most of the last ones where they swing. One usually is after some dose, so a real film may be impure. Growth doesn't count as self-limited where a longer dose of the precursor, or of a co-reactant with Al or Zn, was found to raise the deposit steeply, to several layers. All four functionals put every checked deposition from a halide, a carbonyl or RuO4 too far uphill, by about half of its enthalpy's mean size, so a lack of growth, or etching, may be false even where they agree. This model missed our pass mark against published processes (70% of each outcome right, and temperatures within 50 K, better than guessing their median and 75% in order). So did an earlier version, whose cases guided its changes. It ran at its own doses, on flat faces, and is fitted to no case, but wasn't built blind to any. Growth counted, self-limited or not, at any temperature that the paper tried, unless one foreign solid stayed favoured. The figures are rev-vdW-DF2's. Its new cases are too few for a pass. Of 6 processes that grew the metal, it grew it in 3, but all of those are just old cases with one more dose. In 6 that grew an oxide or a nitride, it grew no metal, but nothing else either. For 7 precursors, its temperatures of decomposition were a mean 219 K from the published ones (42% of the absolute temperature; +162 K with its sign), or 120 K (23%; +40 K) if their carbon can become graphite, against 85 K for guessing their median. Many of the published ones are only upper bounds, and one is disputed. On the old cases, which are no test of the changes, it grew the metal in 19 of the 24 that did (RPBE in 4, and rev-vdW-DF2 in 2 if every adsorbate crowds every other), and wrongly in 3 of the 11 that didn't. It was off by 78 K (16%; +58 K) in 18 lowest reported temperatures of growth, against 47 K for guessing, and by 267 K (50%; +255 K) in 8 of decomposition, or 126 K (24%; +37 K) with graphite, against 86 K. Temperatures outside 50 to 650 °C count as those ends, and without graphite 9 of the 15 precursors didn't decompose below 650 °C. Most of the processes that grew the metal burn the ligands of Ru, Rh or Ir, and none confirms the model's growth from a chloride, or of a silicide or an aluminide. The model also missed our pass mark on published processes for Co, Cu, Ni, Pt, W and four nitrides, with no silicide or aluminide among them. They were listed beforehand, but the model was then changed after runs on closely related cycles, and a few weren't calculated. In rev-vdW-DF2 it grew the metal in 13 of 15 that did (7 if every adsorbate crowds every other, and 4 in RPBE), though two of those were only a Cu precursor's own decomposition. The count stayed at 13 until more of nitrogen's steps were added, which made it 14, but that came after these results had been seen, so the gain is no test. It grew the metal in just 2 of 12 more that had been set aside as poorer tests. It grew a conducting nitride in 2 of 10 that did, and only from 450 °C. Of 28 that gave an oxide, another nitride or nothing, it wrongly grew the conductor in 11 (4 with that crowding), and nothing in 14. With O₂ or O₃ as the only co-reactant, all 12 processes of Co, Cu, Ni and W really gave oxides, but it gave the metal in 7. It was off by a mean 122 K (23% of the absolute temperature; +89 K with its sign) in 11 lowest reported temperatures of growth, most of all on the nitrides, against 79 K for guessing their median. In 11 temperatures of decomposition, many only bounds and none on Cu or Ni, it was off by 264 K (51%; +264 K), or 135 K (26%; +84 K) with graphite, against 66 K. Those figures count as 650 °C the 2 that didn't grow below that, and the 7 that didn't decompose (1 with graphite)."], "members": [{"member": "Co(0001)", "note": "As the precursor lands, a ligand already lets go of much of its hold on the metal, so its binding includes that, and its first barriers aren't those of the whole molecule. Whether a search finds such a form is partly chance, and can make similar precursors' binding differ by over 2 eV. The precursor's carbon has no sink in the model's main runs, so any that stays shuts the face, and limits the growth by assumption. A lack of deposition by the precursor alone, or a window's upper end, is therefore no sign that it's stable. In the other limit, if its carbon can also become graphite with no barrier, which may be too easy, the precursor alone first goes on depositing at 375 °C in rev-vdW-DF2. Only bare C atoms and chains become graphite, so any other fragments can jam the face, and delay that by over 100 K. Each functional takes free Co(iPr-amd)2 at its own lowest spin, with 1 unpaired electron in rev-vdW-DF2, but 3 in r²SCAN+rVV10 and 3 in RPBE. On the face they all began from rev-vdW-DF2's spin, so one that favours another may bind it too weakly, by up to several tenths of an eV. Near or below the simulated amounts of C*, DFT's layers rebuild the face or react, so their saturation is unsure, and a real face may go on reacting.", "rev-vdW-DF2": 0.0, "r²SCAN+rVV10": 0.0, "optB88-vdW": 0.0, "RPBE": 0.0}, {"member": "CoSi(100)", "note": "Any metal from the precursor by itself grows at this compound face's rates, though it would soon cover the face, so such growth may be false. As the precursor lands, a ligand already lets go of much of its hold on the metal, so its binding includes that, and its first barriers aren't those of the whole molecule. Whether a search finds such a form is partly chance, and can make similar precursors' binding differ by over 2 eV. The precursor's carbon has no sink in the model's main runs, so any that stays shuts the face, and limits the growth by assumption. A lack of deposition by the precursor alone, or a window's upper end, is therefore no sign that it's stable. In the other limit, if its carbon can also become graphite with no barrier, which may be too easy, the precursor alone first goes on depositing at 100 °C in rev-vdW-DF2. Only bare C atoms and chains become graphite, so any other fragments can jam the face, and delay that by over 100 K. Each functional takes free Co(iPr-amd)2 at its own lowest spin, with 1 unpaired electron in rev-vdW-DF2, but 3 in r²SCAN+rVV10 and 3 in RPBE. On the face they all began from rev-vdW-DF2's spin, so one that favours another may bind it too weakly, by up to several tenths of an eV.", "rev-vdW-DF2": 0.0, "r²SCAN+rVV10": 0.0, "optB88-vdW": 0.0, "RPBE": 0.0}, {"member": "CoSi₂(110)", "note": "As the precursor lands, a ligand already lets go of much of its hold on the metal, so its binding includes that, and its first barriers aren't those of the whole molecule. Whether a search finds such a form is partly chance, and can make similar precursors' binding differ by over 2 eV. The precursor's carbon has no sink in the model's main runs, so any that stays shuts the face, and limits the growth by assumption. A lack of deposition by the precursor alone, or a window's upper end, is therefore no sign that it's stable. In the other limit, if its carbon can also become graphite with no barrier, which may be too easy, the precursor alone first goes on depositing at 375 °C in rev-vdW-DF2. Only bare C atoms and chains become graphite, so any other fragments can jam the face, and delay that by over 100 K. Each functional takes free Co(iPr-amd)2 at its own lowest spin, with 1 unpaired electron in rev-vdW-DF2, but 3 in r²SCAN+rVV10 and 3 in RPBE. On the face they all began from rev-vdW-DF2's spin, so one that favours another may bind it too weakly, by up to several tenths of an eV.", "rev-vdW-DF2": 0.0, "r²SCAN+rVV10": 0.0, "optB88-vdW": 0.0, "RPBE": 0.0}, {"member": "CoSi₂(111)", "note": "Any metal from the precursor by itself grows at this compound face's rates, though it would soon cover the face, so such growth may be false. As the precursor lands, a ligand already lets go of much of its hold on the metal, so its binding includes that, and its first barriers aren't those of the whole molecule. Whether a search finds such a form is partly chance, and can make similar precursors' binding differ by over 2 eV. The precursor's carbon has no sink in the model's main runs, so any that stays shuts the face, and limits the growth by assumption. A lack of deposition by the precursor alone, or a window's upper end, is therefore no sign that it's stable. In the other limit, if its carbon can also become graphite with no barrier, which may be too easy, the precursor alone first goes on depositing at 250 °C in rev-vdW-DF2. Only bare C atoms and chains become graphite, so any other fragments can jam the face, and delay that by over 100 K. Each functional takes free Co(iPr-amd)2 at its own lowest spin, with 1 unpaired electron in rev-vdW-DF2, but 3 in r²SCAN+rVV10 and 3 in RPBE. On the face they all began from rev-vdW-DF2's spin, so one that favours another may bind it too weakly, by up to several tenths of an eV. Growth counts as self-limited at 350 to 375 °C in rev-vdW-DF2; 350 °C in optB88-vdW, though it's unlimited at a lower temperature. Only thresholds tell the two apart, so it may still rise in step with the dose. At 300 °C in optB88-vdW the cycles don't settle, but swing, and their mean is given. Such swings need the model's uniform layer, and may not be real. Near or below the simulated amounts of N*, DFT's layers rebuild the face or react, so their saturation is unsure, and a real face may go on reacting.", "rev-vdW-DF2": 0.0, "r²SCAN+rVV10": 0.0, "optB88-vdW": 0.0, "RPBE": 0.0}], "agreement": {"margin": 25.0, "all methods but RPBE": {"on_each_member's_sign": {"agree": 0, "disagree": 0, "too_close_to_tell": 4}, "on_each_pair's_order": {"agree": 0, "disagree": 0, "too_close_to_tell": 6}}, "all methods": {"on_each_member's_sign": {"agree": 0, "disagree": 0, "too_close_to_tell": 4}, "on_each_pair's_order": {"agree": 0, "disagree": 0, "too_close_to_tell": 6}}, "r²SCAN+rVV10 against rev-vdW-DF2": {"on_each_member's_sign": {"agree": 0, "disagree": 0, "too_close_to_tell": 4}, "on_each_pair's_order": {"agree": 0, "disagree": 0, "too_close_to_tell": 6}, "mean_difference": 0.0, "mean_absolute_difference_as_percent_of_the_mean_size": null, "mean_absolute_difference_in_changes_between_members_as_percent_of_their_mean_size": null}, "optB88-vdW against rev-vdW-DF2": {"on_each_member's_sign": {"agree": 0, "disagree": 0, "too_close_to_tell": 4}, "on_each_pair's_order": {"agree": 0, "disagree": 0, "too_close_to_tell": 6}, "mean_difference": 0.0, "mean_absolute_difference_as_percent_of_the_mean_size": null, "mean_absolute_difference_in_changes_between_members_as_percent_of_their_mean_size": null}, "RPBE against rev-vdW-DF2": {"on_each_member's_sign": {"agree": 0, "disagree": 0, "too_close_to_tell": 4}, "on_each_pair's_order": {"agree": 0, "disagree": 0, "too_close_to_tell": 6}, "mean_difference": 0.0, "mean_absolute_difference_as_percent_of_the_mean_size": null, "mean_absolute_difference_in_changes_between_members_as_percent_of_their_mean_size": null}}}]}